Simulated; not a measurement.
{"formula": "LaIn2Ge", "space_group": "P4mm", "property": "plasma frequency and Fermi velocity", "method": {"name": "r²SCAN", "program": "The DFT code and BoltzTraP2 26.3.1", "known_error": "In our tests on 28 metals, its plasma frequencies missed the measured ones by 13% in the median and were mostly too high, most of all in the magnets Fe and FeSn, at 1.7 and 2.6 times the measured."}, "notes": ["BoltzTraP2 interpolated the bands from 189 irreducible k-points. The sums over the Fermi surface are at 300 K, without spin–orbit coupling. The plasma frequency is Drude's, unscreened. All electrons are taken to have one mean free path λ, which isn't calculated. Correlations that make electrons heavier are left out."], "caution": "The crystal's structure or ground state is in some doubt; see the notes after the results.", "values": {"plasma_frequency_eV": 3.69, "rms_fermi_velocity_1e5_m_per_s": 6.72, "resistivity_times_mean_free_path_1e-16_ohm_m2": 25.0, "lowest_plasma_frequency_eV": 2.37, "highest_plasma_frequency_eV": 4.2, "resistivity_times_mean_free_path_along_best_axis_1e-16_ohm_m2": 19.9, "resistivity_times_mean_free_path_along_worst_axis_1e-16_ohm_m2": 52.5}, "structure": {"cell": {"a": 4.333, "c": 5.593}, "sites": [["La", "1a", 0, 0, 0], ["In", "2c", 0.5, 0, 0.4766], ["Ge", "1b", 0.5, 0.5, 0.8412]], "relaxed_in": "r²SCAN", "starting_structure": "a guess, made by putting other elements into another crystal's structure, and relaxing or resizing it with learned potentials"}, "ground_state": {"method": "r²SCAN", "program": "dft", "energy_above_hull_meV_per_atom": 8, "magnetic_order": "none"}, "notes_on_the_results": {"notes": ["The plasma frequency is 4.20 eV in the ab plane and 2.37 along c, with a root mean square of 3.69. On their own k-mesh, these sums have 0.30 states per eV and atom at the Fermi level.", "The resistivity times λ is 19.9 × 10⁻¹⁶ Ω m² in the ab plane and 52.5 along c, with a harmonic mean of 25.0.", "The remaining notes are on the crystal's structure and ground state.", "Learned potentials relaxed some other structures of this formula and put them higher, and DFT didn't calculate them, so one may still be lower."]}, "run_times": {"this_property": ["r²SCAN single point with band energies, 3 runs (4 atoms, 567 k-points): from 13 s (bands at 84 k-points) to 23 s (bands at 320 k-points) on 4 vCPUs (AMD EPYC), summing to 51 s.", "BoltzTraP2, band interpolation and Boltzmann transport, 2 runs (4 atoms, 3 bands): 7 s (84 irreducible k-points) and 8 s (189 irreducible k-points) on 4 vCPUs (AMD EPYC).", "Together these used 4.4 vCPU-minutes."]}}